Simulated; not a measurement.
{"film": "amorphous In–Ge oxide (In:Ge = 5:1)", "defect": "an oxygen vacancy", "series": "Oxygen vacancies in amorphous In–Ge oxide (In:Ge = 5:1), from site to site", "method": "Plane-wave PAW DFT in our DFT code, at the one k-point (¼, ¼, ¼) and at the film's own fixed lattice. r²SCAN found the structures, with the middle of a smooth cutoff at 330 eV in the searches and then at 540 eV. HSE06, DD-PBE0 and HISS are single points at those structures, at 510 eV. DD-PBE0 has 1/ε∞ = 0.26 of exact exchange, by the film's calculated ε∞, and HISS is a double range-separated hybrid. An even number of electrons was relaxed without spin, and then tested for a lower magnetic state in r²SCAN, but in the hybrids only at saddles with a narrow gap. \"HSE06, relaxed\" is no single point, but has each structure converged again in HSE06. At each charge DFT relaxed starting structures about the site, and for a full shell that stayed there a learned potential proposed more. The lowest form at the site was taken, which needn't be the lowest in the cell. Where hops were searched, it then settled, step by step, into any lower minimum that it reaches with its electrons kept, either over less than 0.2 eV or, if that minimum is no hop away, by a way no higher than its lowest hop. Values are for the settled form unless they say otherwise. A vacancy lies at that O site of the perfect film which is left over when all O are matched to those by the least movement, so it can move while trapped electrons stay on some of the same metals. An ionised one often settles at another site, and its main level then includes that move. Annealing, which wasn't done, would let an ionised one find lower sites and the glass close up further about it, and so raise its levels. Where no other start held two electrons, some moved metals or an O by 1 to 3 Å to make room for them, and how fast such a form arises is unknown. A hop moves an O or H by over 1.5 Å to another site, or changes what an H is bonded to. It keeps any trapped electrons at every minimum and saddle on its way, and in r²SCAN has a barrier back of at least 0.15 eV. Its barrier is r²SCAN's highest saddle over the start, with no zero-point energy or correction for images. Where it has several, those within 0.1 eV of that one were tested too, and some lower ones, as where its prefactor is large. Its rate adds the waiting time over any of them that lengthens the wait by a quarter or more in some method. An untested one may still be the slowest. A rate is along that one way, and counts no time in any minimum but the start. A hop's end may fall further. A single hop may be undone, so these aren't the activation energies of diffusion. Climbing-image nudged elastic bands (NEBs) ran towards the likeliest neighbouring minima. A saddle was sought at each hump, and any that converged was relaxed down both sides, until saddles, or NEBs with no hump, joined the two ends, or a few rounds had run. The lowest hops found are given, with each sort of end in turn. Rates are from harmonic transition-state theory with quantum modes and no thermal expansion, times Skodje and Truhlar's tunnelling factor for a parabolic barrier. A prefactor is one saddle's rate divided by exp(−barrier/kT), so it includes the zero-point energy, which the barrier leaves out. Every method's rate has r²SCAN's prefactor, in which any other mode within 15 cm⁻¹ of zero counts as 15. The modes are the whole cell's, at the lower cutoff. Structures and charges are r²SCAN's. A metal counts as bonded to O and to H within 2.65 and 2.45 Å for In and 2.35 and 2.1 Å for Ge. A bond to O is broken or made if it passes that by 0.15 Å on both sides. Coordinates are in Å from the O, the vacant site, the H or the middle of two H.", "film's_making": "The film is modelled by 6 cubic and periodic cells of 155 atoms, with no surface and no hydrogen of their own. They're fully oxidised (In at +3, Ge at +4), so no cation dopes them, and they have no carriers. A learned potential cooled each from a melt, at 30 K/ps from 1,900 to 700 K, at no pressure. Its cations began mixed at random, and cells so small can't show whether they would separate. 1 more of this film's cells was dropped for beginning to crystallise. r²SCAN relaxed the cells to zero pressure, though a cube keeps a shear stress, mostly of 1 to 2 GPa, and aged them: it put a vacancy (neutral, and +2) or a proton at each O, or a hydride beside each metal atom, relaxed, undid that and relaxed again, and kept forms that were over 0.04 eV lower with no O–O or metal–metal bond. A wider search can still find lower ones. A sputtered or ALD film isn't made so, and its structure may differ.", "known_errors": "A random sample of defects was repeated, across some tens of amorphous oxides of In or Sn with various other cations. At the same structures, 55 r²SCAN barriers differed in VASP by 0.04 eV (root mean square; 5% of their mean). Against the RPA at the same structures, 227 barriers differed by 14% of their mean in r²SCAN, 8% in HSE06, 7% in DD-PBE0 and 18% in HISS (root mean squares). On average r²SCAN's were 7% lower, and HISS's 7% higher. The following tests are of the same methods in amorphous In–Ga–Zn oxides, and not in this film. At 34 sites r²SCAN's search was repeated with twice the effort and another seed. Of their 50 lowest barriers, 37 stayed within 0.05 eV. The rest moved by a median of 24%, and three several-fold, mostly as the defect began in another form. At the full cutoff and with opposite finite differences, 12 hops' r²SCAN prefactors moved by 0.08 of a decade (root mean square; 20%), but the harmonic approximation itself wasn't tested. Converged again in cells eight times as large, in r²SCAN at the lower cutoff, 61 barriers moved by 0.10 eV (root mean square; 12% of their mean), and most where the defect rearranges the film widely. Nine more had saddles whose filled level lay over r²SCAN's conduction edge or within 0.3 eV of it, and at least four of those ionised. Even with their electrons kept at the defect, the nine fell by 25% on average (17% in HSE06 at those structures), and two by over 75%. ", "lab_check": "Nothing that this method gives for defects in this film has been checked against measurements. Against six measured amorphous oxides with Sn or Mg, HSE06's gaps were on average 31% too narrow, and HISS's and DD-PBE0's 12 and 15% off (root mean squares). What follows is of the same method in oxides of In, Ga and Zn alone. We found no measured barrier or rate that is known to be this defect's, so these values are unchecked. Models of films' anneals and transistors' drift that were built on like calculations have missed their tests against measurements.", "cell": {"atoms": "In50 Ge10 O95", "side_Å": 12.62, "film's_density_g/cm³": 6.45}, "site": "cell 1, site 136 (In4), an O that was chosen at random, apart from its cell's others", "charges": [{"charge": "+2", "start": {"vacant_O_site_in_the_perfect_film,_which_isn't_the_chosen_one": {"its_metals_(and_how_many_O_each_has)": "Ge at 1.86 Å (5 O), In at 2.09 Å (6 O), In at 2.10 Å (7 O)", "Bader_charge_e": -1.29, "electron's_potential_energy_over_the_mean_at_O_eV": 0.39}}, "search": "23 relaxations at neighbouring places, 49 NEBs and 51 saddles", "hops": [{"hop": "the vacancy moves", "saddles_on_the_way": 1, "film's_change": {"furthest_move": "O by 2.06 Å", "move_over_0.5_Å": "5 O and 1 Ge", "bonds_broken": "6 In–O", "bonds_made": "2 In–O and 1 Ge–O"}, "saddle": {"its_unstable_mode_moves_most": "O", "moving_O's_metals": "Ge at 1.82 Å (5 O), In at 2.16 Å (6 O)", "atoms_within_3.5_Å_of_the_moving_O_xyz": "O 0.00 0.00 0.00; Ge -0.24 -1.31 -1.24; In -0.88 -0.80 1.81; O -1.10 -2.27 0.00; O 1.53 -1.45 -1.59; O -1.40 1.32 1.84; O -0.78 -0.30 -2.67; O 1.52 2.32 -0.77; In 0.20 2.74 1.12; In 2.48 -1.67 0.34; In -2.74 1.61 0.11; In 2.51 0.47 -2.03; O 1.62 1.83 2.27; In -0.08 2.32 -2.48", "imaginary_wavenumber_cm⁻¹": 98}, "end": {"metals_about_the_emptied_site": "In3Ge"}, "end_over_the_start_eV": {"r²SCAN": 0.63, "HSE06": 0.66, "DD-PBE0": 0.68, "HISS": 0.82, "HSE06, relaxed": 0.64}, "barrier_eV": {"r²SCAN": 0.9, "HSE06": 0.93, "DD-PBE0": 0.95, "HISS": 1.08, "HSE06, relaxed": 0.92}, "barrier's_range_across_methods": {"eV": 0.18, "percent_of_their_mean": 19}, "zero-point_change_eV": -0.02, "rates": {"100 °C": {"prefactor_THz": 4.0, "log10_of_the_rate_per_second": {"r²SCAN": 0.4, "HSE06": 0.0, "DD-PBE0": -0.3, "HISS": -2.0, "HSE06, relaxed": 0.2}, "range_in_decades": 2.4}, "250 °C": {"prefactor_THz": 3.7, "log10_of_the_rate_per_second": {"r²SCAN": 3.9, "HSE06": 3.6, "DD-PBE0": 3.4, "HISS": 2.1, "HSE06, relaxed": 3.7}, "range_in_decades": 1.7}, "400 °C": {"prefactor_THz": 3.5, "log10_of_the_rate_per_second": {"r²SCAN": 5.8, "HSE06": 5.6, "DD-PBE0": 5.4, "HISS": 4.4, "HSE06, relaxed": 5.7}, "range_in_decades": 1.3}}}, {"hop": "the vacancy moves", "saddles_on_the_way": 3, "at_the_highest": "a rearrangement on the way", "film's_change": {"furthest_move": "O by 3.28 Å", "move_over_0.5_Å": "4 O and 1 In", "bonds_broken": "4 In–O", "bonds_made": "4 In–O and 1 Ge–O"}, "saddle": {"its_unstable_mode_moves_most": "O", "moving_O's_metals": "Ge at 1.86 Å (5 O), In at 2.01 Å (5 O)", "atoms_within_3.5_Å_of_the_moving_O_xyz": "O 0.00 0.00 0.00; Ge -1.35 -0.27 -1.25; In 1.16 -1.55 0.52; O -1.80 1.49 -0.96; O -0.05 -0.71 -2.44; O -2.22 -1.46 -0.24; O 0.62 2.52 -0.95; In 1.34 0.84 -2.27; In -2.01 -0.78 1.84; In -0.83 2.66 0.73; O -0.07 -1.47 2.55; O 0.62 2.11 2.14; O 2.59 -0.50 1.61; O -2.41 1.36 1.62", "imaginary_wavenumber_cm⁻¹": 133}, "end": {"metals_about_the_emptied_site": "In4"}, "end_over_the_start_eV": {"r²SCAN": 0.48, "HSE06": 0.63, "DD-PBE0": 0.65, "HISS": 0.91, "HSE06, relaxed": 0.63}, "barrier_eV": {"r²SCAN": 1.19, "HSE06": 1.39, "DD-PBE0": 1.42, "HISS": 1.74, "HSE06, relaxed": 1.34}, "barrier's_range_across_methods": {"eV": 0.55, "percent_of_their_mean": 39}, "zero-point_change_eV": -0.08, "rates": {"100 °C": {"prefactor_THz": 270.0, "log10_of_the_rate_per_second": {"r²SCAN": -1.6, "HSE06": -4.4, "DD-PBE0": -4.8, "HISS": -9.1, "HSE06, relaxed": -3.6}, "range_in_decades": 7.5}, "250 °C": {"prefactor_THz": 200.0, "log10_of_the_rate_per_second": {"r²SCAN": 2.8, "HSE06": 0.9, "DD-PBE0": 0.6, "HISS": -2.5, "HSE06, relaxed": 1.4}, "range_in_decades": 5.3}, "400 °C": {"prefactor_THz": 180.0, "log10_of_the_rate_per_second": {"r²SCAN": 5.3, "HSE06": 3.8, "DD-PBE0": 3.6, "HISS": 1.2, "HSE06, relaxed": 4.2}, "range_in_decades": 4.1}}}], "notes": ["1 of the lowest hops didn't hold at the full cutoff."]}, {"charge": "0", "start": {"vacant_O_site_in_the_perfect_film": {"its_metals_(and_how_many_O_each_has)": "In at 2.13 Å (5 O), In at 2.20 Å (6 O), In at 2.26 Å (6 O), In at 2.43 Å (6 O)", "Bader_charge_e": -1.26, "electron's_potential_energy_over_the_mean_at_O_eV": -0.19}, "trapped_electrons": {"of_the_highest_filled_level": "In with 3 O has 30% (and gains 0.88 e), In with 5 O has 6% (and gains 0.15 e)", "closest_of_those_metals": "In–In at 2.86 Å, against 3.14 in the perfect film"}}, "search": "13 relaxations at neighbouring places, 11 NEBs and 16 saddles", "ionising": "It can give electrons to the conduction band. In r²SCAN the lowest such way found has its top 0.38 eV over the start. That is only an upper bound, and has no rate, since the band lies well over its true edge at this k-point.", "hops": "None with a converged saddle and its electrons trapped all the way was found within about 3.5 eV, which doesn't show that there is none.", "notes": ["The search went on past any minimum in which its electrons stayed on the same two metals, or in the same lone pair of a Sn, Sb or Ge, and counted that as its own site."]}], "note_on_the_runs": "A run of rough relaxations has up to four, with the time of all and the steps of the longest.", "run_times": ["rough r²SCAN relaxations of a search, in our DFT code, 11 runs (154 atoms): 61 to 1,234 s each on 4 vCPUs (AMD EPYC, Intel Xeon).", "rough r²SCAN bands, with their saddles and descents, in our DFT code, 60 runs (154 atoms): 311 to 3,972 s each on 4 vCPUs (AMD EPYC, Intel Xeon).", "r²SCAN saddle search and single point, in our DFT code, 4 runs (154 atoms): 167 to 504 s each on 8 vCPUs (AMD EPYC).", "single points in HSE06, DD-PBE0, HISS, with the search for lower states, in our DFT code, 6 runs (154 atoms): 35 to 40 s each on one H100.", "r²SCAN relaxation and single point, in our DFT code, 3 runs (154 atoms): 137 to 215 s each on 8 vCPUs (AMD EPYC).", "HSE06 relaxation and single point, in our DFT code, 3 runs (154 atoms): 22 to 25 s each on one H100.", "the whole cell's rough r²SCAN force constants, by finite differences, in our DFT code, 4 runs (154 atoms): 151 to 209 s each on one H100.", "HSE06 saddle search and single point, in our DFT code, 2 runs (154 atoms): 32 to 52 s each on one H100."]}